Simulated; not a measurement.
{"material": "amorphous Si₆₄Y₃₆ oxynitride with 40% N", "family": "silicate, aluminate and oxynitride glasses", "design": {"Al": 0, "Mg": 0, "Sr": 0, "La": 0, "Y": 36, "Sc": 0, "Ta": 0, "Ti": 0, "nitrogen": 40}, "nominal_atomic_percent": {"Si": 25.43, "Y": 14.3, "O": 36.16, "N": 24.11}, "method": "One small cell of this glass, which a learned potential quenched from the melt. r²SCAN in the DFT code relaxed the atoms without spin, in a cell whose volume the potential had set, and HSE06 was run on the result. A gap lies between a cell's highest filled and lowest empty levels at Γ, so tail and defect states count. The formation energy is from the elements' crystals and O₂ and N₂ molecules, with no correction. The quench is many orders of magnitude faster than any real melt's, and the glass has no hydrogen or pores, so a deposited film may be denser or lighter. This composition may crystallise, unmix or lose nitrogen when it is really melted.", "check_against_measurements": "None of these values has been checked against measurements.", "atoms_in_the_cell": {"N": 20, "O": 30, "Si": 21, "Y": 12}, "shows_crystalline_order": false, "formation_energy_ev_per_atom": -2.431, "r2scan_gap_ev": 3.456, "hse06_gap_ev": 4.314, "relaxation": {"converged": true, "steps": 6, "energy_change_ev": -0.112, "largest_force_left_ev_per_angstrom": 0.045}, "structure_from_the_learned_potential": {"cubic_cell_side_angstrom": 10.236, "positions_angstrom": {"N": [[7.455, 6.94, 3.601], [7.09, 0.246, 0.718], [6.544, 2.729, 9.993], [10.216, 4.519, 6.69], [3.578, 7.232, 7.157], [5.545, 4.88, 3.328], [3.635, 8.611, 4.571], [1.577, 0.226, 4.537], [6.641, 0.207, 8.097], [8.46, 5.516, 1.028], [1.761, 1.346, 0.083], [9.97, 10.224, 1.202], [8.29, 8.059, 1.156], [5.413, 6.284, 5.686], [5.873, 6.598, 1.179], [8.112, 9.91, 3.401], [1.073, 2.113, 7.586], [1.496, 8.025, 2.894], [9.581, 2.077, 4.409], [0.863, 6.907, 0.64]], "O": [[7.719, 4.725, 5.105], [2.649, 4.198, 6.882], [4.685, 2.715, 6.302], [6.064, 7.024, 8.424], [0.908, 5.046, 2.646], [7.829, 4.66, 7.838], [8.542, 1.697, 8.473], [3.598, 2.543, 8.743], [3.398, 10.004, 7.28], [7.374, 2.358, 3.156], [2.868, 5.936, 4.793], [1.096, 2.14, 2.496], [3.744, 8.607, 9.606], [9.613, 2.767, 0.848], [5.812, 8.768, 2.961], [4.955, 0.728, 3.986], [1.176, 8.162, 5.699], [8.884, 6.7, 6.366], [9.123, 9.842, 6.981], [9.289, 7.049, 8.933], [3.665, 2.875, 2.755], [7.446, 1.299, 5.737], [4.851, 4.831, 8.011], [1.684, 2.915, 4.972], [6.703, 8.859, 5.552], [3.172, 5.981, 1.954], [4.637, 4.306, 0.819], [3.805, 9.686, 1.857], [1.522, 8.62, 8.366], [1.456, 3.867, 9.506]], "Si": [[1.518, 6.525, 2.177], [4.419, 9.573, 3.359], [1.206, 3.403, 6.494], [7.093, 1.233, 9.528], [8.623, 5.087, 6.462], [5.042, 6.357, 7.373], [0.916, 1.671, 4.083], [6.53, 5.716, 4.434], [8.418, 9.749, 1.606], [3.16, 8.626, 8.111], [4.004, 3.502, 7.528], [7.463, 6.714, 1.848], [8.008, 0.762, 7.213], [1.831, 8.795, 4.319], [3.805, 7.091, 5.361], [4.795, 5.527, 1.922], [1.97, 2.354, 9.013], [7.12, 8.621, 4.003], [9.44, 6.905, 0.335], [0.394, 1.488, 1.081], [8.145, 1.286, 4.15]], "Y": [[5.604, 2.301, 1.891], [1.806, 9.115, 0.759], [6.432, 4.882, 9.723], [3.753, 3.941, 4.57], [9.184, 3.864, 2.764], [2.378, 3.79, 1.331], [5.173, 0.483, 6.17], [1.056, 10.22, 6.779], [7.779, 8.108, 7.536], [0.799, 6.721, 7.255], [9.471, 3.616, 9.009], [5.541, 8.763, 0.569]]}}, "structure_relaxed_by_dft": {"cubic_cell_side_angstrom": 10.236, "positions_angstrom": {"N": [[7.452, 6.944, 3.603], [7.134, 0.26, 0.707], [6.583, 2.751, 10.008], [10.2, 4.49, 6.683], [3.601, 7.256, 7.156], [5.529, 4.903, 3.34], [3.638, 8.618, 4.568], [1.551, 0.21, 4.532], [6.603, 0.212, 8.109], [8.461, 5.521, 1.013], [1.774, 1.346, 0.085], [10.01, 10.202, 1.241], [8.301, 8.06, 1.155], [5.416, 6.308, 5.69], [5.877, 6.609, 1.188], [8.105, 9.918, 3.4], [1.072, 2.108, 7.582], [1.482, 8.025, 2.894], [9.577, 2.066, 4.381], [0.867, 6.886, 0.647]], "O": [[7.685, 4.735, 5.133], [2.635, 4.212, 6.873], [4.679, 2.727, 6.308], [6.087, 7.009, 8.427], [0.897, 5.035, 2.652], [7.856, 4.695, 7.85], [8.516, 1.687, 8.459], [3.588, 2.562, 8.744], [3.358, 9.996, 7.272], [7.37, 2.365, 3.16], [2.861, 5.963, 4.813], [1.076, 2.171, 2.486], [3.765, 8.629, 9.603], [9.608, 2.722, 0.804], [5.81, 8.758, 2.971], [4.948, 0.734, 3.977], [1.198, 8.157, 5.704], [8.921, 6.696, 6.353], [9.094, 9.845, 6.984], [9.293, 7.059, 8.935], [3.652, 2.891, 2.764], [7.432, 1.279, 5.724], [4.843, 4.837, 8.014], [1.699, 2.891, 4.969], [6.69, 8.86, 5.554], [3.165, 5.964, 1.984], [4.646, 4.314, 0.831], [3.812, 9.69, 1.863], [1.522, 8.579, 8.374], [1.441, 3.875, 9.499]], "Si": [[1.503, 6.518, 2.2], [4.433, 9.569, 3.362], [1.207, 3.387, 6.48], [7.098, 1.244, 9.523], [8.623, 5.088, 6.456], [5.054, 6.362, 7.373], [0.919, 1.665, 4.07], [6.518, 5.732, 4.445], [8.437, 9.749, 1.616], [3.151, 8.632, 8.123], [3.991, 3.519, 7.525], [7.474, 6.714, 1.85], [7.963, 0.748, 7.206], [1.836, 8.792, 4.317], [3.82, 7.108, 5.366], [4.791, 5.541, 1.928], [1.96, 2.363, 9.017], [7.129, 8.629, 4.006], [9.45, 6.899, 0.338], [0.408, 1.471, 1.075], [8.13, 1.284, 4.148]], "Y": [[5.607, 2.308, 1.892], [1.803, 9.089, 0.776], [6.447, 4.898, 9.735], [3.755, 3.962, 4.566], [9.204, 3.812, 2.701], [2.385, 3.806, 1.331], [5.14, 0.458, 6.164], [1.041, 10.203, 6.787], [7.797, 8.096, 7.533], [0.833, 6.692, 7.227], [9.473, 3.596, 8.984], [5.556, 8.767, 0.574]]}}, "run_times": ["a learned potential's quench at 7 K/ps in LAMMPS, 4 melts to a run, 4 runs (400 to 403 atoms): 4,928 to 5,048 s each on 4 vCPUs (AMD EPYC).", "a learned potential's quench of 6 small cells in LAMMPS (78 atoms): 287 s on 4 vCPUs (AMD EPYC).", "r²SCAN relaxation, 6 runs (78 to 83 atoms): 33 to 66 s each on 16 vCPUs (AMD EPYC).", "r²SCAN single point, 6 runs (78 to 83 atoms): 8 to 13 s each on 16 vCPUs (AMD EPYC, Intel Xeon).", "HSE06 single point, 6 runs (78 to 83 atoms): 14 to 24 s each on 16 vCPUs (AMD EPYC, Intel Xeon)."]}